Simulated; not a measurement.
{"series": "Thermal ALD on RuAl(110) from Ru(CO)5", "what_changes": "the co-reactant", "about": "These values are gathered from the members' own records, and the series may have further members that aren't given here. A pair of members is compared in the methods that have both. The methods disagree on it if two put it in opposite orders, each by more than any stated margin, and it's otherwise too close to tell if one is within that margin. Signs are counted likewise. A percentage is null where the mean size is within the margin. Agreement between methods doesn't show that they're right.", "quantities": [{"quantity": "the width of the film's window of self-limited growth up to 400 °C, in K (25 for each temperature in it)", "methods_and_checks": ["Our own mean-field simulations of thermal ALD on one face of the film, every 25 °C from 50 to 650 °C, with rate constants from plane-wave DFT: rev-vdW-DF2's structures and vibrations, and each functional's single points. Doses are 10 Pa of the precursor for 2 s and 100 Pa of each co-reactant for 10 s. optB88-vdW is close kin to rev-vdW-DF2, and RPBE has no dispersion, which can give a molecule a false barrier to landing. The model has only the film's own surface and buries free carbon only where a quantity says so, so it can miss the decomposition that ends a real window. It assumes that by-products never return, so that an uphill cycle can run, that a dose of Si or B limits itself, and that just one layer of a compound film can react in a cycle, and mixes freely. It also assumes that H and a co-reactant's own species don't crowd the precursor's, though in DFT's layers they do. Many windows rest on that, so a note gives rev-vdW-DF2's value with shared crowding where it differs. Each cycle has its own list of steps, whose choice can change a carbon-bearing precursor's growth hundreds of times, and decide whether there is any. A full layer can jam, since a step's products need their whole size in it, which can give a false lack of growth. Growth can be very sensitive to those sizes: making one residue 7% smaller cut one cycle's a hundredfold, and giving fragments that differ only in H their own sizes, in place of one, moved some onsets by over 200 K, in several functionals alike. Growth counts as the film's where it's near its composition, the precursor doesn't go on depositing with its residues, and no one foreign solid stays favoured, with over one atom a nm² of its foreign elements on the face, through all the doses (in unlimited growth, the precursor's) of the last cycle, or of most of the last ones where they swing. One usually is after some dose, so a real film may be impure. Growth doesn't count as self-limited where a longer dose of the precursor, or of a co-reactant with Al or Zn, was found to raise the deposit steeply, to several layers. All four functionals put every checked deposition from a halide, a carbonyl or RuO4 too far uphill, by about half of its enthalpy's mean size, so a lack of growth, or etching, may be false even where they agree. This model missed our pass mark against published processes (70% of each outcome right, and temperatures within 50 K, better than guessing their median and 75% in order). So did an earlier version, whose cases guided its changes. It ran at its own doses, on flat faces, and is fitted to no case, but wasn't built blind to any. Growth counted, self-limited or not, at any temperature that the paper tried, unless one foreign solid stayed favoured. The figures are rev-vdW-DF2's. Its new cases are too few for a pass. Of 6 processes that grew the metal, it grew it in 3, but all of those are just old cases with one more dose. In 6 that grew an oxide or a nitride, it grew no metal, but nothing else either. For 7 precursors, its temperatures of decomposition were a mean 219 K from the published ones (42% of the absolute temperature; +162 K with its sign), or 120 K (23%; +40 K) if their carbon can become graphite, against 85 K for guessing their median. Many of the published ones are only upper bounds, and one is disputed. On the old cases, which are no test of the changes, it grew the metal in 19 of the 24 that did (RPBE in 4, and rev-vdW-DF2 in 2 if every adsorbate crowds every other), and wrongly in 3 of the 11 that didn't. It was off by 78 K (16%; +58 K) in 18 lowest reported temperatures of growth, against 47 K for guessing, and by 267 K (50%; +255 K) in 8 of decomposition, or 126 K (24%; +37 K) with graphite, against 86 K. Temperatures outside 50 to 650 °C count as those ends, and without graphite 9 of the 15 precursors didn't decompose below 650 °C. Most of the processes that grew the metal burn the ligands of Ru, Rh or Ir, and none confirms the model's growth from a chloride, or of a silicide or an aluminide. The model also missed our pass mark on published processes for Co, Cu, Ni, Pt, W and four nitrides, with no silicide or aluminide among them. They were listed beforehand, but the model was then changed after runs on closely related cycles, and a few weren't calculated. In rev-vdW-DF2 it grew the metal in 13 of 15 that did (7 if every adsorbate crowds every other, and 4 in RPBE), though two of those were only a Cu precursor's own decomposition. The count stayed at 13 until more of nitrogen's steps were added, which made it 14, but that came after these results had been seen, so the gain is no test. It grew the metal in just 2 of 12 more that had been set aside as poorer tests. It grew a conducting nitride in 2 of 10 that did, and only from 450 °C. Of 28 that gave an oxide, another nitride or nothing, it wrongly grew the conductor in 11 (4 with that crowding), and nothing in 14. With O₂ or O₃ as the only co-reactant, all 12 processes of Co, Cu, Ni and W really gave oxides, but it gave the metal in 7. It was off by a mean 122 K (23% of the absolute temperature; +89 K with its sign) in 11 lowest reported temperatures of growth, most of all on the nitrides, against 79 K for guessing their median. In 11 temperatures of decomposition, many only bounds and none on Cu or Ni, it was off by 264 K (51%; +264 K), or 135 K (26%; +84 K) with graphite, against 66 K. Those figures count as 650 °C the 2 that didn't grow below that, and the 7 that didn't decompose (1 with graphite)."], "members": [{"member": "Al(C2H5)3", "note": "Any metal from the precursor by itself grows at this compound face's rates, though it would soon cover the face, so such growth may be false. The precursor's carbon has no sink in the model's main runs, so any that stays shuts the face, and limits the growth by assumption. A lack of deposition by the precursor alone, or a window's upper end, is therefore no sign that it's stable. In the other limit, if its carbon can also become graphite with no barrier, which may be too easy, the precursor alone first goes on depositing at 125 °C in rev-vdW-DF2. Only bare C atoms and chains become graphite, so any other fragments can jam the face, and delay that by over 100 K.", "rev-vdW-DF2": 0.0, "r²SCAN+rVV10": 0.0, "optB88-vdW": 0.0, "RPBE": 0.0}, {"member": "Al(CH3)2Cl and then H2", "note": "Any metal from the precursor by itself grows at this compound face's rates, though it would soon cover the face, so such growth may be false. The precursor's carbon has no sink in the model's main runs, so any that stays shuts the face, and limits the growth by assumption. A lack of deposition by the precursor alone, or a window's upper end, is therefore no sign that it's stable. In the other limit, if its carbon can also become graphite with no barrier, which may be too easy, the precursor alone first goes on depositing at 125 °C in rev-vdW-DF2. Only bare C atoms and chains become graphite, so any other fragments can jam the face, and delay that by over 100 K. At 225 and 275 °C in RPBE the cycles don't settle, but swing, and their mean is given. Such swings need the model's uniform layer, and may not be real.", "rev-vdW-DF2": 0.0, "r²SCAN+rVV10": 0.0, "optB88-vdW": 0.0, "RPBE": 0.0}, {"member": "Al(CH3)3", "note": "Any metal from the precursor by itself grows at this compound face's rates, though it would soon cover the face, so such growth may be false. The precursor's carbon has no sink in the model's main runs, so any that stays shuts the face, and limits the growth by assumption. A lack of deposition by the precursor alone, or a window's upper end, is therefore no sign that it's stable. In the other limit, if its carbon can also become graphite with no barrier, which may be too easy, the precursor alone first goes on depositing at 125 °C in rev-vdW-DF2. Only bare C atoms and chains become graphite, so any other fragments can jam the face, and delay that by over 100 K. At 325 to 350 °C in rev-vdW-DF2; 400 °C in r²SCAN+rVV10 the cycles don't settle, but swing, and their mean is given. Such swings need the model's uniform layer, and may not be real.", "rev-vdW-DF2": 0.0, "r²SCAN+rVV10": 0.0, "optB88-vdW": 0.0, "RPBE": 0.0}, {"member": "Al(CH3)3 and then H2", "note": "Any metal from the precursor by itself grows at this compound face's rates, though it would soon cover the face, so such growth may be false. The precursor's carbon has no sink in the model's main runs, so any that stays shuts the face, and limits the growth by assumption. A lack of deposition by the precursor alone, or a window's upper end, is therefore no sign that it's stable. In the other limit, if its carbon can also become graphite with no barrier, which may be too easy, the precursor alone first goes on depositing at 125 °C in rev-vdW-DF2. Only bare C atoms and chains become graphite, so any other fragments can jam the face, and delay that by over 100 K.", "rev-vdW-DF2": 0.0, "r²SCAN+rVV10": 0.0, "optB88-vdW": 0.0, "RPBE": 0.0}, {"member": "Al(CH3CH(CH2)CH3)3", "note": "Any metal from the precursor by itself grows at this compound face's rates, though it would soon cover the face, so such growth may be false. The precursor's carbon has no sink in the model's main runs, so any that stays shuts the face, and limits the growth by assumption. A lack of deposition by the precursor alone, or a window's upper end, is therefore no sign that it's stable. In the other limit, if its carbon can also become graphite with no barrier, which may be too easy, the precursor alone first goes on depositing at 125 °C in rev-vdW-DF2. Only bare C atoms and chains become graphite, so any other fragments can jam the face, and delay that by over 100 K.", "rev-vdW-DF2": 0.0, "r²SCAN+rVV10": 0.0, "optB88-vdW": 0.0, "RPBE": 0.0}, {"member": "Al(N(CH3)2)3 and then H2", "note": "Any metal from the precursor by itself grows at this compound face's rates, though it would soon cover the face, so such growth may be false. The precursor's carbon has no sink in the model's main runs, so any that stays shuts the face, and limits the growth by assumption. A lack of deposition by the precursor alone, or a window's upper end, is therefore no sign that it's stable. In the other limit, if its carbon can also become graphite with no barrier, which may be too easy, the precursor alone first goes on depositing at 125 °C in rev-vdW-DF2. Only bare C atoms and chains become graphite, so any other fragments can jam the face, and delay that by over 100 K.", "rev-vdW-DF2": 0.0, "r²SCAN+rVV10": 0.0, "optB88-vdW": 0.0, "RPBE": 0.0}, {"member": "AlCl3 and then H2", "note": "Any metal from the precursor by itself grows at this compound face's rates, though it would soon cover the face, so such growth may be false. The precursor's carbon has no sink in the model's main runs, so any that stays shuts the face, and limits the growth by assumption. A lack of deposition by the precursor alone, or a window's upper end, is therefore no sign that it's stable. In the other limit, if its carbon can also become graphite with no barrier, which may be too easy, the precursor alone first goes on depositing at 125 °C in rev-vdW-DF2. Only bare C atoms and chains become graphite, so any other fragments can jam the face, and delay that by over 100 K.", "rev-vdW-DF2": 0.0, "r²SCAN+rVV10": 0.0, "optB88-vdW": 0.0, "RPBE": 0.0}, {"member": "AlH(CH3)2", "note": "Any metal from the precursor by itself grows at this compound face's rates, though it would soon cover the face, so such growth may be false. The precursor's carbon has no sink in the model's main runs, so any that stays shuts the face, and limits the growth by assumption. A lack of deposition by the precursor alone, or a window's upper end, is therefore no sign that it's stable. In the other limit, if its carbon can also become graphite with no barrier, which may be too easy, the precursor alone first goes on depositing at 125 °C in rev-vdW-DF2. Only bare C atoms and chains become graphite, so any other fragments can jam the face, and delay that by over 100 K.", "rev-vdW-DF2": 0.0, "r²SCAN+rVV10": 0.0, "optB88-vdW": 0.0, "RPBE": 0.0}, {"member": "AlH3(N(CH3)3)", "note": "Any metal from the precursor by itself grows at this compound face's rates, though it would soon cover the face, so such growth may be false. The precursor's carbon has no sink in the model's main runs, so any that stays shuts the face, and limits the growth by assumption. A lack of deposition by the precursor alone, or a window's upper end, is therefore no sign that it's stable. In the other limit, if its carbon can also become graphite with no barrier, which may be too easy, the precursor alone first goes on depositing at 125 °C in rev-vdW-DF2. Only bare C atoms and chains become graphite, so any other fragments can jam the face, and delay that by over 100 K.", "rev-vdW-DF2": 0.0, "r²SCAN+rVV10": 0.0, "optB88-vdW": 0.0, "RPBE": 0.0}], "agreement": {"margin": 25.0, "all methods but RPBE": {"on_each_member's_sign": {"agree": 0, "disagree": 0, "too_close_to_tell": 9}, "on_each_pair's_order": {"agree": 0, "disagree": 0, "too_close_to_tell": 36}}, "all methods": {"on_each_member's_sign": {"agree": 0, "disagree": 0, "too_close_to_tell": 9}, "on_each_pair's_order": {"agree": 0, "disagree": 0, "too_close_to_tell": 36}}, "r²SCAN+rVV10 against rev-vdW-DF2": {"on_each_member's_sign": {"agree": 0, "disagree": 0, "too_close_to_tell": 9}, "on_each_pair's_order": {"agree": 0, "disagree": 0, "too_close_to_tell": 36}, "mean_difference": 0.0, "mean_absolute_difference_as_percent_of_the_mean_size": null, "mean_absolute_difference_in_changes_between_members_as_percent_of_their_mean_size": null}, "optB88-vdW against rev-vdW-DF2": {"on_each_member's_sign": {"agree": 0, "disagree": 0, "too_close_to_tell": 9}, "on_each_pair's_order": {"agree": 0, "disagree": 0, "too_close_to_tell": 36}, "mean_difference": 0.0, "mean_absolute_difference_as_percent_of_the_mean_size": null, "mean_absolute_difference_in_changes_between_members_as_percent_of_their_mean_size": null}, "RPBE against rev-vdW-DF2": {"on_each_member's_sign": {"agree": 0, "disagree": 0, "too_close_to_tell": 9}, "on_each_pair's_order": {"agree": 0, "disagree": 0, "too_close_to_tell": 36}, "mean_difference": 0.0, "mean_absolute_difference_as_percent_of_the_mean_size": null, "mean_absolute_difference_in_changes_between_members_as_percent_of_their_mean_size": null}}}]}